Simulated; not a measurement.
{"formula": "Ba3ScZn4", "space_group": "P4/mmm", "property": "plasma frequency and Fermi velocity", "method": {"name": "r²SCAN", "program": "The DFT code and BoltzTraP2 26.3.1", "known_error": "In our tests on 28 metals, its plasma frequencies missed the measured ones by 13% in the median and were mostly too high, most of all in the magnets Fe and FeSn, at 1.7 and 2.6 times the measured."}, "notes": ["BoltzTraP2 interpolated the bands from 225 irreducible k-points. The sums over the Fermi surface are at 300 K, without spin–orbit coupling. The plasma frequency is Drude's, unscreened. All electrons are taken to have one mean free path λ, which isn't calculated. Correlations that make electrons heavier are left out."], "caution": "The crystal's structure or ground state is in some doubt; see the notes after the results.", "values": {"plasma_frequency_eV": 3.8, "rms_fermi_velocity_1e5_m_per_s": 5.05, "resistivity_times_mean_free_path_1e-16_ohm_m2": 17.7, "lowest_plasma_frequency_eV": 2.23, "highest_plasma_frequency_eV": 4.38, "resistivity_times_mean_free_path_along_best_axis_1e-16_ohm_m2": 13.6, "resistivity_times_mean_free_path_along_worst_axis_1e-16_ohm_m2": 46.3}, "structure": {"cell": {"a": 3.801, "c": 15.987}, "sites": [["Ba", "1a", 0, 0, 0], ["Ba", "2g", 0, 0, 0.2711], ["Sc", "1b", 0, 0, 0.5], ["Zn", "2h", 0.5, 0.5, 0.1332], ["Zn", "2h", 0.5, 0.5, 0.4183]], "relaxed_in": "r²SCAN", "starting_structure": "a guess, made by putting other elements into a known structure and scaling its cell"}, "ground_state": {"method": "r²SCAN", "program": "dft", "energy_above_hull_meV_per_atom": 121, "magnetic_order": "none"}, "notes_on_the_results": {"notes": ["The plasma frequency is 4.38 eV in the ab plane and 2.23 along c, with a root mean square of 3.80. On their own k-mesh, these sums have 0.63 states per eV and atom at the Fermi level.", "The resistivity times λ is 13.6 × 10⁻¹⁶ Ω m² in the ab plane and 46.3 along c, with a harmonic mean of 17.7.", "The remaining notes are on the crystal's structure and ground state.", "The crystal's relaxation moved far from the starting structure."]}, "run_times": {"this_property": ["r²SCAN single point with band energies, 2 runs (8 atoms, 200 k-points): 14 s (bands at 44 k-points) and 20 s (bands at 98 k-points) on 4 vCPUs (AMD EPYC).", "r²SCAN single point with band energies, 3 runs (8 atoms, 200 k-points): from 14 s (bands at 225 k-points) to 20 s (bands at 320 k-points) on 16 vCPUs (AMD EPYC), summing to 51 s.", "BoltzTraP2, band interpolation and Boltzmann transport, 3 runs (8 atoms, 9 bands): from 5 s (44 irreducible k-points) to 7 s (98 irreducible k-points) on 4 vCPUs (AMD EPYC), summing to 17 s.", "Together these used 17 vCPU-minutes."]}}